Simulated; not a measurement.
{"formula": "SrTiF6", "space_group": "R-3", "property": "elastic stiffness", "method": {"name": "r²SCAN, from the stresses under strains of about 1% with the atoms relaxed, at 0 K", "program": "dft", "known_error": "In our tests of r²SCAN on semiconductors and insulators without moments, the bulk modulus was typically 6% from the measured one (167 crystals), and the shear modulus 4%, mostly too high (57)."}, "notes": ["The constants are the independent ones, in Voigt's notation, with x along a and y in the plane of a and b.", "The first three moduli are a polycrystal's, as Hill's means of Reuss's and Voigt's bounds, and they give the sound speeds and the Debye temperature. The hydrostatic bulk modulus is a single crystal's, in the limit of zero pressure. The minimum conductivity is Cahill's estimate of what vibrations alone would carry in the same solid fully disordered, at high temperature, and isn't the crystal's.", "An elastically stable crystal can still have unstable vibrations.", "The remaining notes are on the crystal's structure and ground state.", "The gap of a halide in r²SCAN is typically 25 to 35% too narrow, by our tests."], "caution": "Some of these results are doubtful; see the notes after them.", "structure": {"cell": {"a": 5.594, "c": 15.029}, "sites": [["Sr", "3a", 0, 0, 0], ["Ti", "3b", 0, 0, 0.5], ["F", "18f", 0.0492, 0.4074, 0.2389]], "relaxed_in": "r²SCAN", "starting_structure": "a guess, made by putting other elements into another crystal's structure, and relaxing or resizing it with learned potentials"}, "values": {"bulk_modulus_GPa": 3.3, "shear_modulus_GPa": 8.7, "young_modulus_GPa": 14.0, "poisson_ratio": -0.2, "elastically_stable": true, "elastic_constants_GPa": {"C11": 13.6, "C12": -10.6, "C13": 4.3, "C33": 27.0, "C44": 19.4, "C14": -9.5, "C15": -7.5}, "density_g_per_cm3": 3.05, "hydrostatic_bulk_modulus_GPa": 1.1, "bulk_modulus_bounds_GPa": [1.1, 5.6], "shear_modulus_bounds_GPa": [3.4, 13.9], "universal_anisotropy_index": 19, "bulk_over_shear_modulus": 0.38, "young_moduli_along_x_y_z_GPa": [2.8, 2.8, 14.7], "linear_compressibilities_along_x_y_z_per_TPa": [516, 516, -127], "longitudinal_sound_speed_km_per_s": 2.21, "transverse_sound_speed_km_per_s": 1.69, "mean_sound_speed_km_per_s": 1.81, "debye_temperature_K": 209, "minimum_lattice_thermal_conductivity_W_per_m_K": 0.47}, "ground_state": {"method": "r²SCAN", "program": "dft", "energy_above_hull_meV_per_atom": 13, "magnetic_order": "none"}, "notes_on_the_results": {"notes": ["The crystal is so anisotropic that its polycrystal's moduli are only a rough guide.", "The remaining notes are on the crystal's structure and ground state.", "The crystal lies 13 meV per atom above another structure of this formula, one built by analogy with a form of BaTiF₆, in space group R-3m."]}, "run_times": {"this_property": ["r²SCAN relaxation in a fixed cell for the elastic constants, 4 runs (8 atoms, 162 k-points, 4 steps): 10 to 12 s each on 16 vCPUs (AMD EPYC), summing to 45 s.", "r²SCAN relaxation in a fixed cell for the elastic constants (8 atoms, 162 k-points, 1 step): 9 s on 4 vCPUs (AMD EPYC).", "Together these used 13 vCPU-minutes."]}}